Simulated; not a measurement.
{"formula": "Fr2NaCoH6", "space_group": "P-3m1", "property": "elastic stiffness", "method": {"name": "r²SCAN, from the stresses under strains of about 1% with the atoms relaxed, at 0 K", "program": "dft", "known_error": "In our tests of r²SCAN on semiconductors and insulators without moments, the bulk modulus was typically 6% from the measured one (167 crystals), and the shear modulus 4%, mostly too high (57)."}, "notes": ["The constants are the independent ones, in Voigt's notation, with x along a and y in the plane of a and b.", "The first three moduli are a polycrystal's, as Hill's means of Reuss's and Voigt's bounds, and they give the sound speeds and the Debye temperature. The hydrostatic bulk modulus is a single crystal's, in the limit of zero pressure. The minimum conductivity is Cahill's estimate of what vibrations alone would carry in the same solid fully disordered, at high temperature, and isn't the crystal's.", "An elastically stable crystal can still have unstable vibrations.", "The values leave out spin–orbit coupling.", "The remaining notes are on the crystal's structure and ground state.", "Nearly all the compounds of Fr from which the hull is built are copies of like elements' compounds, so a missing competing phase is likelier than usual.", "The gap in r²SCAN is typically 20 to 30% too narrow, by our tests."], "caution": "Some of these results are doubtful; see the notes after them.", "values": {"bulk_modulus_GPa": 13.3, "shear_modulus_GPa": 8.1, "young_modulus_GPa": 20.1, "poisson_ratio": 0.25, "elastically_stable": true, "elastic_constants_GPa": {"C11": 27.5, "C12": 10.5, "C13": -1.0, "C33": 48.1, "C44": 4.1, "C14": 0.1}, "density_g_per_cm3": 4.77, "hydrostatic_bulk_modulus_GPa": 13.2, "bulk_modulus_bounds_GPa": [13.2, 13.3], "shear_modulus_bounds_GPa": [6.5, 9.6], "universal_anisotropy_index": 2.5, "bulk_over_shear_modulus": 1.64, "young_moduli_along_x_y_z_GPa": [23.5, 23.5, 48.0], "linear_compressibilities_along_x_y_z_per_TPa": [26.9, 26.9, 21.9], "longitudinal_sound_speed_km_per_s": 2.24, "transverse_sound_speed_km_per_s": 1.3, "mean_sound_speed_km_per_s": 1.44, "debye_temperature_K": 162, "minimum_lattice_thermal_conductivity_W_per_m_K": 0.38}, "structure": {"cell": {"a": 6.308, "c": 5.397}, "sites": [["Fr", "2d", "1/3", "2/3", 0.2793], ["Na", "1a", 0, 0, 0], ["Co", "1b", 0, 0, 0.5], ["H", "6i", 0.1189, 0.8811, 0.6624]], "relaxed_in": "r²SCAN", "starting_structure": "a guess, made by putting other elements into another crystal's structure, with its cell estimated from like compounds, by learned potentials and a fit to DFT's volumes"}, "ground_state": {"method": "r²SCAN", "program": "dft", "energy_above_hull_meV_per_atom": 0, "magnetic_order": "none"}, "notes_on_the_results": {"notes": ["The crystal is so anisotropic that its polycrystal's shear modulus, and what follows from that, is only a rough guide."]}, "run_times": {"this_property": ["r²SCAN relaxation in a fixed cell for the elastic constants, 4 runs (10 atoms, 150 k-points): from 15 s to 22 s (both of those: 4 steps) on 16 vCPUs (Intel Xeon), summing to 75 s.", "r²SCAN relaxation in a fixed cell for the elastic constants (10 atoms, 150 k-points, 2 steps): 36 s on 4 vCPUs (Intel Xeon).", "Together these used 22 vCPU-minutes."]}}